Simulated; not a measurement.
{"material": "R-3m KLuS₂(0001) on F-43m InSb(110)", "family": "junctions of semiconductors and insulators", "design": {"substrate": "InSb", "film": "KLuS2", "fit": 1}, "method": "One abrupt interface between two stoichiometric slabs in vacuum, at 0 K, with the film strained to the substrate. Indices are on the axes of each space group's standard setting. Each crystal was relaxed beforehand in r²SCAN+rVV10 in VASP. The learned potential PET-MAD ranked its faces and endings, and with D3 chose the arrangement, and but for magnetic metals and some other magnets set the film's thinning and inner displacements and each slab's far face, which DFT holds as they are. r²SCAN+rVV10 in our DFT code (PAW, 480 eV, dipole correction) relaxed up to 6 Å on each side of the interface, and the same atoms of each slab alone, for up to three pairs of endings. The values are those of the pair with the highest work of separation less the cost of its two cuts, which is the potential's less what the bare slabs gain in DFT. Band edges are those of the unstrained bulk crystals in HSE06, plus any spin–orbit shift from r²SCAN in VASP, lined up by the atoms' potentials in each slab's middle, and followed to the interface along any field there.", "check_against_measurements": {"summary": "The valence offsets were compared with published measurements on 103 pairs, whatever face was measured, and the conduction offsets on 40, many of them derived from measured gaps. They were 0.91 and 0.93 eV off (root mean square). Half of the valence offsets were within 0.38 eV, but 19 missed by over 1 eV, and the worst by 3.9 eV. Sorted afterwards, those with a face that is said to be made neutral by a partly filled plane, or with a warning of a field, did no better than predicting no change, and those with a gap of over 6 eV were about 1.2 eV off. The work and the dipole are unchecked. About a fifth of the library was added after this comparison: most of its magnets, ordered alloys and semimetals, every crystal of over 24 atoms, and those with Pr, Nd or a noble gas.", "properties": {"valence offset": {"bar": "missed, with a mean error in a change of 0.92 eV, against a bar of 0.35 and 1.76 for predicting no change", "least_change_taken_as_resolved": "0.95 eV"}, "conduction offset": {"bar": "missed, with a mean error in a change of 0.70 eV, against a bar of 0.35 and 1.42 for predicting no change", "least_change_taken_as_resolved": "0.95 eV"}}}, "known_limit": "Where our DFT code holds a lanthanide's 4f shell in the core, it uses pslibrary's PAW files with an added f projector. That projector was set by agreement with VASP, so a repeat in VASP isn't wholly independent. Our DFT code often warns that a k-mesh, which is shifted off Γ, lacks the crystal's symmetry. For 107 bulk crystals with that warning, the HSE06 gaps were within 0.1 eV of VASP's. Its effect on the slabs is untested.", "warnings": ["The 4f electrons of Lu are held in the core, as for a trivalent atom, by pslibrary's PAW files with an added f projector that was set by agreement with VASP.", "Nothing tests how far the two crystals would react in time, or whether this interface could be grown. Other faces, endings or oxygen contents can give very different values."], "caution": "Some of these results are doubtful; see the notes after them.", "substrate": {"formula": "InSb", "space_group": "F-43m", "lattice_lengths_A": [6.528, 6.528, 6.528], "face": "(110)", "cells_in_the_ending": 1, "outer_planes_before_relaxing": "InSb, InSb at 2.3 Å", "on_the_relaxed_bare_face": "each element's outermost atom lies at a depth of 0.0 Å for Sb and 0.8 Å for In", "hse06_gap_eV": 0.09, "r2scan_rvv10_gap_without_spin_orbit_coupling_eV": 0.09, "spin_orbit_coupling_included": true, "bare_ionisation_energy_eV": 4.59, "bare_electron_affinity_eV": 4.5}, "film": {"formula": "KLuS2", "space_group": "R-3m", "lattice_lengths_A": [3.928, 3.928, 21.756], "face": "(0001)", "cells_in_the_ending": 2, "outer_planes_before_relaxing": "K, S₂ at 2.2 Å", "on_the_relaxed_bare_face": "each element's outermost atom lies at a depth of 0.0 Å for K, 1.9 Å for S and 3.4 Å for Lu", "note": "The lattice lengths are the unstrained crystal's, and the bare levels the strained film's.", "hse06_gap_eV": 3.28, "r2scan_rvv10_gap_without_spin_orbit_coupling_eV": 2.74, "spin_orbit_coupling_included": true, "bare_ionisation_energy_eV": 1.77, "bare_electron_affinity_eV": -1.51}, "fit": "12 cells of KLuS₂(0001) on 5 of InSb(110), with [11-20] along [1-11], in 150.6 Å² and 244 atoms; the film is strained by −2.1% and −4.1% in the plane and +2.3% along its normal", "values": {"valence_offset_eV": 0.41, "conduction_offset_eV": 3.61, "work_of_separation_J_per_m2": 0.24, "shortest_distance_across_A": 3.49, "interface_dipole_eV": -2.41, "alignment": "a broken gap (type III), with the lower conduction edge in InSb and the higher valence edge in KLuS₂"}, "standard_errors": {"valence_offset_eV": 0.2, "conduction_offset_eV": 0.2, "interface_dipole_eV": 0.2}, "definitions": {"valence_offset_eV": "The film's valence edge less the substrate's.", "conduction_offset_eV": "The film's conduction edge less the substrate's.", "work_of_separation_J_per_m2": "The energy to part the interface into two relaxed slabs, with the film still strained.", "shortest_distance_across_A": "The shortest distance between an atom of the substrate and one of the film.", "interface_dipole_eV": "How far joining raises the film's levels against the substrate's, from where a common vacuum level puts them.", "standard_errors": "Rough allowances for tied endings, a field in a slab, charge in r²SCAN's bands or a semimetal's gap on the k-mesh. They aren't statistical, and leave out the method's own error."}, "search": ["the learned potential PET-MAD, with D3's dispersion, relaxed 32 placings, and has a work of separation of 0.49 J/m² for this one", "InSb ends, before relaxing and in one cell of its face, in InSb, InSb at 2.3 Å", "KLuS₂(0001) is made neutral by a partly filled outer plane, and ends, before relaxing and in 2 cells of its face, in K, S₂ at 2.2 Å"], "other_endings": [], "bonding": "shortest distance across 3.49 Å (K–Sb, the film's atom first); contacts within 1.17 times their covalent radii and 0.7 Å of both atoms' shortest: K–Sb 4.0 per nm² at 3.49–3.71 Å, K–In 1.3 per nm² at 3.93–4.01 Å", "structure": {"cell_A": [[-9.231, 6.528, 0.0], [-4.616, -13.055, 0.0], [0.0, 0.0, 60.48]], "symbols": "In Sb In Sb In Sb In Sb In Sb In Sb In Sb In Sb In Sb In Sb In Sb In Sb In Sb In Sb In Sb In Sb In Sb In Sb In Sb In Sb In Sb In Sb In Sb In Sb In Sb In Sb In Sb In Sb In Sb In Sb In Sb In Sb In Sb In Sb In Sb In Sb In Sb In Sb In Sb In Sb In Sb In Sb In Sb In Sb In Sb In Sb In Sb In Sb In Sb In Sb K S S Lu Lu S S K K S S Lu Lu S S K K S S Lu Lu S S K K S S Lu Lu S S K K S S Lu Lu S S K K S S Lu Lu S S K K S S Lu Lu S S K K S S Lu Lu S S K K S S Lu Lu S S K K S S Lu Lu S S K K S S Lu Lu S S K K S S Lu Lu S S K K S S Lu Lu S S K K S S Lu Lu S S K K S S Lu Lu S S K K S S Lu Lu S S K K S S Lu Lu S S K K S S Lu Lu S S K", "substrate_atoms": 100, "positions_from_the_learned_potential_A": [[-6.93, -2.79, 8.22], [-9.23, -1.43, 7.4], [-9.22, -6.58, 9.9], [-6.92, -4.94, 9.99], [-6.92, -3.26, 12.27], [-9.23, -1.63, 12.27], [-9.23, -6.53, 14.58], [-6.92, -4.9, 14.58], [-6.92, -3.26, 16.88], [-9.23, -1.63, 16.88], [-9.23, -6.53, 19.19], [-6.92, -4.9, 19.19], [-6.92, -3.26, 21.5], [-9.23, -1.63, 21.5], [-9.23, -6.53, 23.81], [-6.92, -4.9, 23.81], [-6.93, -3.36, 26.21], [-9.22, -1.7, 26.08], [-9.21, -6.08, 27.76], [-6.97, -4.73, 28.79], [-6.93, 3.73, 8.22], [-9.23, 5.1, 7.4], [-9.22, -0.06, 9.9], [-6.92, 1.58, 9.99], [-6.92, 3.26, 12.27], [-9.23, 4.9, 12.27], [-9.23, 0.0, 14.58], [-6.92, 1.63, 14.58], [-6.92, 3.26, 16.88], [-9.23, 4.9, 16.88], [-9.23, 0.0, 19.19], [-6.92, 1.63, 19.19], [-6.92, 3.26, 21.5], [-9.23, 4.9, 21.5], [-9.23, 0.0, 23.81], [-6.92, 1.63, 23.81], [-6.96, 3.24, 26.12], [-9.28, 4.86, 26.09], [-9.24, 0.45, 27.81], [-6.94, 1.85, 28.64], [-2.31, -2.79, 8.22], [-4.62, -1.43, 7.4], [-4.61, -6.58, 9.9], [-2.3, -4.94, 9.99], [-2.31, -3.26, 12.27], [-4.62, -1.63, 12.27], [-4.62, -6.53, 14.58], [-2.31, -4.9, 14.58], [-2.31, -3.26, 16.88], [-4.62, -1.63, 16.88], [-4.62, -6.53, 19.19], [-2.31, -4.9, 19.19], [-2.31, -3.26, 21.5], [-4.62, -1.63, 21.5], [-4.62, -6.53, 23.81], [-2.31, -4.9, 23.81], [-2.34, -3.31, 26.13], [-4.64, -1.66, 26.12], [-4.67, -6.07, 27.9], [-2.32, -4.71, 28.63], [-6.93, -9.32, 8.22], [-9.23, -7.96, 7.4], [-4.61, -0.06, 9.9], [-2.3, 1.58, 9.99], [-6.92, -9.79, 12.27], [-9.23, -8.16, 12.27], [-4.62, 0.0, 14.58], [-6.92, -11.42, 14.58], [-6.92, -9.79, 16.88], [-9.23, -8.16, 16.88], [-4.62, 0.0, 19.19], [-2.31, 1.63, 19.19], [-6.92, -9.79, 21.5], [-9.23, -8.16, 21.5], [-4.62, 0.0, 23.81], [-6.92, -11.42, 23.81], [-6.92, -9.9, 26.2], [-9.22, -8.25, 26.06], [-4.59, 0.5, 27.87], [-6.92, -11.21, 28.79], [-11.54, -2.79, 8.22], [-4.62, -7.96, 7.4], [-9.22, 6.47, 9.9], [-11.53, -4.94, 9.99], [-11.54, -3.26, 12.27], [-4.62, -8.16, 12.27], [0.0, 0.0, 14.58], [-11.54, -4.9, 14.58], [-11.54, -3.26, 16.88], [-4.62, -8.16, 16.88], [0.0, 0.0, 19.19], [-11.54, -4.9, 19.19], [-11.54, -3.26, 21.5], [-4.62, -8.16, 21.5], [0.0, 0.0, 23.81], [-11.54, -4.9, 23.81], [-11.57, -3.24, 26.08], [-4.66, -8.18, 26.11], [-4.66, -12.59, 27.86], [-11.54, -4.71, 28.51], [-7.05, -7.97, 53.08], [-8.32, -9.77, 51.16], [-7.92, -5.94, 51.17], [-5.74, -6.11, 49.67], [-9.22, -7.77, 49.66], [-7.02, -7.92, 48.15], [-6.64, -4.12, 48.15], [-7.91, -5.92, 46.0], [-8.29, -9.72, 46.0], [-9.19, -7.73, 43.79], [-5.73, -6.1, 43.79], [-6.62, -4.1, 42.29], [-7.01, -7.91, 42.29], [-7.9, -5.91, 40.79], [-8.29, -9.72, 40.79], [-5.73, -6.1, 38.58], [-9.19, -7.73, 38.58], [-7.0, -7.91, 36.46], [-6.6, -4.09, 36.48], [-8.29, -9.72, 34.91], [-7.88, -5.88, 34.94], [-5.71, -6.07, 33.44], [-9.16, -7.7, 33.45], [-7.0, -7.91, 31.35], [-6.28, -0.36, 53.08], [-7.55, -2.15, 51.16], [-7.15, 1.68, 51.17], [-4.97, 1.51, 49.67], [-8.45, -0.15, 49.66], [-6.25, -0.3, 48.15], [-5.87, 3.49, 48.15], [-7.14, 1.7, 46.0], [-7.52, -2.11, 46.0], [-8.42, -0.12, 43.79], [-4.96, 1.51, 43.79], [-5.85, 3.51, 42.29], [-6.24, -0.3, 42.29], [-7.13, 1.71, 40.79], [-7.52, -2.1, 40.79], [-4.96, 1.52, 38.58], [-8.42, -0.11, 38.58], [-6.22, -0.28, 36.47], [-5.83, 3.53, 36.47], [-7.51, -2.09, 34.95], [-7.11, 1.74, 34.94], [-4.94, 1.54, 33.44], [-8.4, -0.08, 33.47], [-6.27, -0.31, 31.43], [-3.97, -10.15, 53.08], [-5.24, -11.94, 51.16], [-4.84, -8.11, 51.17], [-11.89, -1.76, 49.67], [-6.14, -9.94, 49.66], [-3.94, -10.1, 48.15], [-3.56, -6.3, 48.15], [-4.83, -8.09, 46.0], [-5.21, -11.9, 46.0], [-6.11, -9.91, 43.79], [-11.88, -1.75, 43.79], [-3.55, -6.28, 42.29], [-3.93, -10.09, 42.29], [-4.83, -8.09, 40.79], [-5.21, -11.89, 40.79], [-11.88, -1.75, 38.58], [-6.11, -9.9, 38.58], [-3.93, -10.08, 36.47], [-3.54, -6.26, 36.47], [-5.21, -11.89, 34.91], [-4.81, -8.06, 34.93], [-11.86, -1.72, 33.46], [-6.1, -9.87, 33.45], [-3.92, -10.09, 31.42], [-3.2, -2.53, 53.08], [-4.47, -4.33, 51.16], [-4.07, -0.5, 51.17], [-1.89, -0.67, 49.67], [-5.37, -2.33, 49.66], [-3.17, -2.48, 48.15], [-2.79, 1.32, 48.15], [-4.06, -0.48, 46.0], [-4.44, -4.28, 46.0], [-5.35, -2.29, 43.79], [-1.88, -0.66, 43.79], [-2.78, 1.34, 42.29], [-3.16, -2.47, 42.29], [-4.06, -0.47, 40.79], [-4.44, -4.28, 40.79], [-1.88, -0.66, 38.58], [-5.34, -2.29, 38.58], [-3.16, -2.46, 36.46], [-2.76, 1.36, 36.46], [-4.44, -4.28, 34.91], [-4.03, -0.44, 34.92], [-1.85, -0.62, 33.44], [-5.32, -2.27, 33.46], [-3.12, -2.46, 31.41], [-10.13, -5.8, 53.08], [-11.4, -7.59, 51.16], [-11.0, -3.76, 51.17], [-8.81, -3.93, 49.67], [-12.29, -5.59, 49.66], [-10.09, -5.74, 48.15], [-9.71, -1.94, 48.15], [-10.98, -3.74, 46.0], [-11.37, -7.55, 46.0], [-12.27, -5.56, 43.79], [-8.81, -3.93, 43.79], [-9.7, -1.93, 42.29], [-10.09, -5.73, 42.29], [-10.98, -3.73, 40.79], [-11.36, -7.54, 40.79], [-8.8, -3.92, 38.58], [-12.27, -5.55, 38.58], [-10.07, -5.72, 36.47], [-9.69, -1.9, 36.48], [-11.35, -7.53, 34.93], [-10.96, -3.7, 34.95], [-8.76, -3.86, 33.5], [-12.23, -5.52, 33.47], [-9.96, -5.59, 31.48], [-9.36, 1.82, 53.08], [-10.63, 0.02, 51.16], [-1.0, -2.67, 51.17], [-8.04, 3.68, 49.67], [-2.29, -4.5, 49.66], [-9.32, 1.87, 48.15], [-8.95, 5.67, 48.15], [-0.98, -2.65, 46.0], [-10.6, 0.07, 46.0], [-2.27, -4.47, 43.79], [-8.04, 3.69, 43.79], [-8.93, 5.69, 42.29], [-9.32, 1.88, 42.29], [-0.98, -2.65, 40.79], [-10.6, 0.07, 40.79], [-8.03, 3.69, 38.58], [-2.26, -4.47, 38.58], [-9.31, 1.89, 36.47], [-8.92, 5.71, 36.47], [-10.6, 0.07, 34.92], [-0.96, -2.62, 34.94], [-8.0, 3.74, 33.48], [-2.24, -4.44, 33.47], [-9.24, 2.0, 31.44]], "relaxed_positions_A": [[-6.93, -2.79, 8.22], [-9.23, -1.43, 7.4], [-9.22, -6.58, 9.9], [-6.92, -4.94, 9.99], [-6.92, -3.26, 12.27], [-9.23, -1.63, 12.27], [-9.23, -6.53, 14.58], [-6.92, -4.9, 14.58], [-6.92, -3.26, 16.88], [-9.23, -1.63, 16.88], [-9.23, -6.53, 19.19], [-6.92, -4.9, 19.19], [-6.92, -3.26, 21.5], [-9.23, -1.63, 21.5], [-9.23, -6.53, 23.81], [-6.92, -4.9, 23.81], [-6.9, -3.39, 26.23], [-9.2, -1.7, 26.06], [-9.17, -5.99, 27.7], [-6.94, -4.67, 28.81], [-6.93, 3.73, 8.22], [-9.23, 5.1, 7.4], [-9.22, -0.06, 9.9], [-6.92, 1.58, 9.99], [-6.92, 3.26, 12.27], [-9.23, 4.9, 12.27], [-9.23, 0.0, 14.58], [-6.92, 1.63, 14.58], [-6.92, 3.26, 16.88], [-9.23, 4.9, 16.88], [-9.23, 0.0, 19.19], [-6.92, 1.63, 19.19], [-6.92, 3.26, 21.5], [-9.23, 4.9, 21.5], [-9.23, 0.0, 23.81], [-6.92, 1.63, 23.81], [-6.94, 3.23, 26.15], [-9.26, 4.86, 26.08], [-9.2, 0.48, 27.78], [-6.93, 1.89, 28.66], [-2.31, -2.79, 8.22], [-4.62, -1.43, 7.4], [-4.61, -6.58, 9.9], [-2.3, -4.94, 9.99], [-2.31, -3.26, 12.27], [-4.62, -1.63, 12.27], [-4.62, -6.53, 14.58], [-2.31, -4.9, 14.58], [-2.31, -3.26, 16.88], [-4.62, -1.63, 16.88], [-4.62, -6.53, 19.19], [-2.31, -4.9, 19.19], [-2.31, -3.26, 21.5], [-4.62, -1.63, 21.5], [-4.62, -6.53, 23.81], [-2.31, -4.9, 23.81], [-2.33, -3.32, 26.17], [-4.63, -1.65, 26.12], [-4.65, -6.01, 27.88], [-2.29, -4.72, 28.64], [-6.93, -9.32, 8.22], [-9.23, -7.96, 7.4], [-4.61, -0.06, 9.9], [-2.3, 1.58, 9.99], [-6.92, -9.79, 12.27], [-9.23, -8.16, 12.27], [-4.62, 0.0, 14.58], [-6.92, -11.42, 14.58], [-6.92, -9.79, 16.88], [-9.23, -8.16, 16.88], [-4.62, 0.0, 19.19], [-2.31, 1.63, 19.19], [-6.92, -9.79, 21.5], [-9.23, -8.16, 21.5], [-4.62, 0.0, 23.81], [-6.92, -11.42, 23.81], [-6.91, -9.92, 26.22], [-9.2, -8.24, 26.07], [-4.58, 0.6, 27.77], [-6.9, -11.19, 28.8], [-11.54, -2.79, 8.22], [-4.62, -7.96, 7.4], [-9.22, 6.47, 9.9], [-11.53, -4.94, 9.99], [-11.54, -3.26, 12.27], [-4.62, -8.16, 12.27], [0.0, 0.0, 14.58], [-11.54, -4.9, 14.58], [-11.54, -3.26, 16.88], [-4.62, -8.16, 16.88], [0.0, 0.0, 19.19], [-11.54, -4.9, 19.19], [-11.54, -3.26, 21.5], [-4.62, -8.16, 21.5], [0.0, 0.0, 23.81], [-11.54, -4.9, 23.81], [-11.56, -3.25, 26.11], [-4.66, -8.17, 26.1], [-4.65, -12.58, 27.86], [-11.53, -4.7, 28.53], [-7.05, -7.97, 53.15], [-8.32, -9.77, 51.23], [-7.92, -5.94, 51.24], [-5.74, -6.11, 49.74], [-9.22, -7.77, 49.73], [-7.02, -7.92, 48.23], [-6.64, -4.12, 48.22], [-7.91, -5.92, 46.07], [-8.29, -9.72, 46.07], [-9.19, -7.74, 43.86], [-5.73, -6.1, 43.86], [-6.63, -4.1, 42.36], [-7.01, -7.91, 42.36], [-7.9, -5.91, 40.86], [-8.29, -9.72, 40.86], [-5.73, -6.1, 38.65], [-9.19, -7.73, 38.65], [-7.0, -7.9, 36.44], [-6.6, -4.09, 36.45], [-8.29, -9.72, 34.93], [-7.88, -5.88, 34.95], [-5.71, -6.07, 33.44], [-9.17, -7.71, 33.47], [-7.01, -7.92, 31.43], [-6.28, -0.36, 53.15], [-7.55, -2.15, 51.23], [-7.15, 1.68, 51.24], [-4.97, 1.5, 49.74], [-8.45, -0.15, 49.73], [-6.25, -0.3, 48.23], [-5.87, 3.49, 48.22], [-7.14, 1.7, 46.07], [-7.52, -2.11, 46.07], [-8.42, -0.12, 43.86], [-4.96, 1.51, 43.86], [-5.86, 3.51, 42.36], [-6.24, -0.3, 42.36], [-7.14, 1.7, 40.86], [-7.52, -2.1, 40.86], [-4.96, 1.52, 38.65], [-8.42, -0.11, 38.65], [-6.23, -0.28, 36.45], [-5.84, 3.53, 36.46], [-7.51, -2.09, 34.95], [-7.11, 1.74, 34.95], [-4.94, 1.55, 33.45], [-8.4, -0.08, 33.47], [-6.24, -0.3, 31.48], [-3.97, -10.15, 53.15], [-5.25, -11.94, 51.23], [-4.85, -8.11, 51.24], [-11.89, -1.76, 49.74], [-6.14, -9.94, 49.73], [-3.94, -10.1, 48.23], [-3.56, -6.3, 48.22], [-4.83, -8.09, 46.07], [-5.22, -11.9, 46.07], [-6.12, -9.91, 43.86], [-11.89, -1.75, 43.86], [-3.55, -6.28, 42.36], [-3.93, -10.09, 42.36], [-4.83, -8.09, 40.86], [-5.21, -11.89, 40.86], [-11.88, -1.75, 38.65], [-6.11, -9.91, 38.65], [-3.93, -10.08, 36.45], [-3.54, -6.26, 36.45], [-5.2, -11.89, 34.93], [-4.81, -8.06, 34.94], [-11.85, -1.71, 33.47], [-6.1, -9.88, 33.46], [-3.9, -10.02, 31.47], [-3.2, -2.53, 53.15], [-4.48, -4.33, 51.23], [-4.08, -0.5, 51.24], [-1.89, -0.67, 49.74], [-5.37, -2.33, 49.73], [-3.17, -2.48, 48.23], [-2.79, 1.32, 48.22], [-4.06, -0.48, 46.07], [-4.45, -4.29, 46.07], [-5.35, -2.3, 43.86], [-1.89, -0.66, 43.86], [-2.78, 1.34, 42.36], [-3.16, -2.47, 42.36], [-4.06, -0.47, 40.86], [-4.44, -4.28, 40.86], [-1.88, -0.66, 38.65], [-5.34, -2.29, 38.65], [-3.16, -2.46, 36.44], [-2.76, 1.35, 36.45], [-4.44, -4.28, 34.92], [-4.03, -0.44, 34.94], [-1.85, -0.62, 33.45], [-5.32, -2.27, 33.46], [-3.13, -2.43, 31.45], [-10.13, -5.8, 53.15], [-11.4, -7.59, 51.23], [-11.0, -3.76, 51.24], [-8.82, -3.94, 49.74], [-12.29, -5.59, 49.73], [-10.09, -5.74, 48.23], [-9.72, -1.95, 48.22], [-10.99, -3.74, 46.07], [-11.37, -7.55, 46.07], [-12.27, -5.56, 43.86], [-8.81, -3.93, 43.86], [-9.7, -1.93, 42.36], [-10.09, -5.74, 42.36], [-10.98, -3.74, 40.86], [-11.37, -7.54, 40.86], [-8.81, -3.92, 38.65], [-12.27, -5.55, 38.65], [-10.07, -5.72, 36.45], [-9.69, -1.9, 36.46], [-11.36, -7.53, 34.94], [-10.96, -3.7, 34.95], [-8.77, -3.87, 33.49], [-12.24, -5.52, 33.47], [-10.0, -5.64, 31.53], [-9.36, 1.82, 53.15], [-10.63, 0.02, 51.23], [-1.0, -2.67, 51.24], [-8.05, 3.68, 49.74], [-2.29, -4.5, 49.73], [-9.33, 1.87, 48.23], [-8.95, 5.67, 48.22], [-0.98, -2.65, 46.07], [-10.6, 0.07, 46.07], [-2.27, -4.47, 43.86], [-8.04, 3.69, 43.86], [-8.93, 5.69, 42.36], [-9.32, 1.88, 42.36], [-0.98, -2.65, 40.86], [-10.6, 0.07, 40.86], [-8.04, 3.69, 38.65], [-2.27, -4.47, 38.65], [-9.31, 1.89, 36.45], [-8.92, 5.71, 36.46], [-10.59, 0.08, 34.94], [-0.96, -2.62, 34.95], [-8.0, 3.75, 33.49], [-2.24, -4.44, 33.47], [-9.25, 1.99, 31.5]], "largest_force_eV_per_A": 0.058}, "notes_on_the_results": {"warnings": ["r²SCAN inverts InSb's bands, at least with spin–orbit coupling, so its shifts are those of its p and s levels at Γ, which were told apart once beforehand. Its edges are less sure for that.", "In the slab of KLuS₂, the elements' potentials have shifted from the bulk's by amounts that differ by 0.38 eV, and their mean places its edges.", "Alone, the slab of KLuS₂ has states deep in its gap, as a face that isn't fully reconstructed does. Its bare levels, the dipole and the work may therefore be far from a real surface's, and so may the line-up where the crystals hardly bond.", "In r²SCAN's narrower gaps the two crystals' bands overlap, so charge that passes between them may make the offsets too small."]}, "run_times": ["structure search with the learned potential PET-MAD and D3 (244 atoms): 374 s on 16 vCPUs (AMD EPYC).", "r²SCAN+rVV10 potentials and edges of a bulk crystal in our DFT code (2 atoms): 5 s on 16 vCPUs (AMD EPYC).", "HSE06 band edges of a bulk crystal in our DFT code (2 atoms): 6 s on 16 vCPUs (AMD EPYC).", "r²SCAN+rVV10 potentials and edges of a bulk crystal in our DFT code (4 atoms): 3 s on 16 vCPUs (AMD EPYC).", "HSE06 band edges of a bulk crystal in our DFT code (4 atoms): 24 s on 16 vCPUs (AMD EPYC).", "r²SCAN+rVV10 relaxation of a slab in our DFT code (244 atoms): 7,590 s on 60 vCPUs (Intel Xeon).", "r²SCAN+rVV10 single point of a slab in our DFT code (244 atoms): 2,471 s on 60 vCPUs (Intel Xeon).", "r²SCAN+rVV10 relaxation of a slab in our DFT code (100 atoms): 332 s on 16 vCPUs (Intel Xeon).", "r²SCAN+rVV10 single point of a slab in our DFT code (100 atoms): 148 s on 16 vCPUs (Intel Xeon).", "r²SCAN+rVV10 relaxation of a slab in our DFT code (144 atoms): 964 s on 16 vCPUs (Intel Xeon).", "r²SCAN+rVV10 single point of a slab in our DFT code (144 atoms): 424 s on 16 vCPUs (Intel Xeon)."]}